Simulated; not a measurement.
{"material": "Fm-3m SrO(100) on P6₃mc BeO(10-10)", "family": "junctions of semiconductors and insulators", "design": {"substrate": "BeO", "film": "SrO", "fit": 1}, "method": "One abrupt interface between two stoichiometric slabs in vacuum, at 0 K, with the film strained to the substrate. Indices are on the axes of each space group's standard setting. Each crystal was relaxed beforehand in r²SCAN+rVV10 in VASP. The learned potential PET-MAD ranked its faces and endings, and with D3 chose the arrangement, and but for magnetic metals and some other magnets set the film's thinning and inner displacements and each slab's far face, which DFT holds as they are. r²SCAN+rVV10 in our DFT code (PAW, 480 eV, dipole correction) relaxed up to 6 Å on each side of the interface, and the same atoms of each slab alone, for up to three pairs of endings. The values are those of the pair with the highest work of separation less the cost of its two cuts, which is the potential's less what the bare slabs gain in DFT. Band edges are those of the unstrained bulk crystals in HSE06, plus any spin–orbit shift from r²SCAN in VASP, lined up by the atoms' potentials in each slab's middle, and followed to the interface along any field there.", "check_against_measurements": {"summary": "The valence offsets were compared with published measurements on 103 pairs, whatever face was measured, and the conduction offsets on 40, many of them derived from measured gaps. They were 0.91 and 0.93 eV off (root mean square). Half of the valence offsets were within 0.38 eV, but 19 missed by over 1 eV, and the worst by 3.9 eV. Sorted afterwards, those with a face that is said to be made neutral by a partly filled plane, or with a warning of a field, did no better than predicting no change, and those with a gap of over 6 eV were about 1.2 eV off. The work and the dipole are unchecked. About a fifth of the library was added after this comparison: most of its magnets, ordered alloys and semimetals, every crystal of over 24 atoms, and those with Pr, Nd or a noble gas.", "properties": {"valence offset": {"bar": "missed, with a mean error in a change of 0.92 eV, against a bar of 0.35 and 1.76 for predicting no change", "least_change_taken_as_resolved": "0.95 eV"}, "conduction offset": {"bar": "missed, with a mean error in a change of 0.70 eV, against a bar of 0.35 and 1.42 for predicting no change", "least_change_taken_as_resolved": "0.95 eV"}}}, "known_limit": "Our DFT code often warns that a k-mesh, which is shifted off Γ, lacks the crystal's symmetry. For 107 bulk crystals with that warning, the HSE06 gaps were within 0.1 eV of VASP's. Its effect on the slabs is untested.", "warnings": ["Nothing tests how far the two crystals would react in time, or whether this interface could be grown. Other faces, endings or oxygen contents can give very different values."], "substrate": {"formula": "BeO", "space_group": "P6_3mc", "lattice_lengths_A": [2.689, 2.689, 4.366], "face": "(10-10)", "cells_in_the_ending": 1, "outer_planes_before_relaxing": "BeO, BeO at 0.8 Å, BeO at 2.3 Å", "on_the_relaxed_bare_face": "each element's outermost atom lies at a depth of 0.0 Å for O and 0.2 Å for Be", "hse06_gap_eV": 9.59, "r2scan_rvv10_gap_without_spin_orbit_coupling_eV": 8.51, "spin_orbit_coupling_included": false, "bare_ionisation_energy_eV": 8.48, "bare_electron_affinity_eV": -1.11}, "film": {"formula": "SrO", "space_group": "Fm-3m", "lattice_lengths_A": [5.149, 5.149, 5.149], "face": "(100)", "cells_in_the_ending": 1, "outer_planes_before_relaxing": "SrO, SrO at 2.6 Å", "on_the_relaxed_bare_face": "each element's outermost atom lies at a depth of 0.0 Å for Sr and 0.0 Å for O", "note": "The lattice lengths are the unstrained crystal's, and the bare levels the strained film's.", "hse06_gap_eV": 4.77, "r2scan_rvv10_gap_without_spin_orbit_coupling_eV": 3.75, "spin_orbit_coupling_included": true, "bare_ionisation_energy_eV": 5.07, "bare_electron_affinity_eV": 0.3}, "fit": "5 cells of SrO(100) on 6 of BeO(10-10), with [001] along [1-210], in 70.4 Å² and 238 atoms; the film is strained by +4.4% and +1.8% in the plane and −1.3% along its normal", "values": {"valence_offset_eV": 1.35, "conduction_offset_eV": -3.47, "work_of_separation_J_per_m2": 0.77, "shortest_distance_across_A": 1.63, "interface_dipole_eV": -2.06, "alignment": "straddling (type I), with the lower conduction edge in SrO and the higher valence edge in SrO"}, "standard_errors": {}, "definitions": {"valence_offset_eV": "The film's valence edge less the substrate's.", "conduction_offset_eV": "The film's conduction edge less the substrate's.", "work_of_separation_J_per_m2": "The energy to part the interface into two relaxed slabs, with the film still strained.", "shortest_distance_across_A": "The shortest distance between an atom of the substrate and one of the film.", "interface_dipole_eV": "How far joining raises the film's levels against the substrate's, from where a common vacuum level puts them."}, "search": ["the learned potential PET-MAD, with D3's dispersion, relaxed 32 placings, and has a work of separation of 0.91 J/m² for this one", "BeO ends, before relaxing and in one cell of its face, in BeO, BeO at 0.8 Å, BeO at 2.3 Å", "SrO ends, before relaxing and in one cell of its face, in SrO, SrO at 2.6 Å"], "other_endings": [], "bonding": "shortest distance across 1.63 Å (O–Be, the film's atom first); contacts within 1.17 times their covalent radii and 0.7 Å of both atoms' shortest: O–Be 2.8 per nm² at 1.63–1.66 Å, Sr–O 5.7 per nm² at 2.46–2.79 Å, Sr–Be 7.1 per nm² at 2.84–3.39 Å", "structure": {"cell_A": [[-5.377, 0.0, 0.0], [-2.689, -13.099, 0.0], [0.0, 0.0, 46.08]], "symbols": "Be O Be O Be O Be O Be O Be O Be O Be O Be O Be O Be O Be O Be O Be O Be O Be O Be O Be O Be O Be O Be O Be O Be O Be O Be O Be O Be O Be O Be O Be O Be O Be O Be O Be O Be O Be O Be O Be O Be O Be O Be O Be O Be O Be O Be O Be O Be O Be O Be O Be O Be O Be O Be O Be O Be O Be O Be O Be O Be O Be O Be O Be O Be O Be O Be O Be O Be O Be O Be O Be O Be O Be O Be O Be O Be O Be O Be O Be O Be O Be O Be O Be O Be O Be O Sr O Sr O Sr O Sr O Sr O Sr O Sr O Sr O Sr O Sr O Sr O Sr O Sr O Sr O Sr O Sr O Sr O Sr O Sr O Sr O Sr O Sr O Sr O Sr O Sr O Sr O Sr O Sr O Sr O Sr O Sr O Sr O Sr O Sr O Sr O", "substrate_atoms": 168, "positions_from_the_learned_potential_A": [[-2.69, -4.51, 7.12], [-2.69, -5.99, 6.89], [-4.03, -6.54, 7.53], [-4.04, -8.19, 7.59], [-4.03, -4.38, 9.22], [-4.03, -6.01, 9.19], [-2.69, -6.54, 9.94], [-2.69, -8.2, 9.94], [-2.69, -4.37, 11.5], [-2.69, -6.02, 11.5], [-4.03, -6.55, 12.28], [-4.03, -8.2, 12.28], [-4.03, -4.37, 13.83], [-4.03, -6.02, 13.83], [-2.69, -6.55, 14.6], [-2.69, -8.2, 14.6], [-2.69, -4.37, 16.16], [-2.69, -6.02, 16.16], [-4.03, -6.55, 16.93], [-4.03, -8.2, 16.93], [-4.03, -4.34, 18.48], [-4.03, -6.01, 18.48], [-5.38, -6.57, 19.16], [-5.38, -8.19, 19.23], [-2.7, -4.34, 20.86], [-2.69, -6.01, 20.78], [-4.02, -6.73, 21.17], [-4.01, -8.19, 21.47], [-2.69, -0.14, 7.12], [-2.69, -1.62, 6.89], [-4.03, -2.17, 7.53], [-4.04, -3.83, 7.59], [-4.03, -0.02, 9.22], [-4.03, -1.64, 9.19], [-2.69, -2.17, 9.94], [-2.69, -3.83, 9.94], [-2.69, -0.0, 11.5], [-2.69, -1.65, 11.5], [-4.03, -2.18, 12.28], [-4.03, -3.83, 12.28], [-4.03, -0.0, 13.83], [-4.03, -1.65, 13.83], [-2.69, -2.18, 14.6], [-2.69, -3.83, 14.6], [-2.69, -0.0, 16.16], [-2.69, -1.65, 16.16], [-4.03, -2.18, 16.93], [-4.03, -3.83, 16.93], [-6.72, -13.09, 18.48], [-4.03, -1.64, 18.49], [-5.34, -2.18, 19.25], [-5.37, -3.82, 19.25], [-5.4, -13.09, 20.92], [-2.72, -1.66, 20.92], [-4.13, -2.39, 21.9], [-4.04, -3.95, 21.57], [-5.38, -4.51, 7.12], [-5.38, -5.99, 6.89], [-1.35, -6.54, 7.53], [-6.72, -8.19, 7.59], [-1.34, -4.38, 9.22], [-1.35, -6.01, 9.19], [-5.38, -6.54, 9.94], [-5.38, -8.2, 9.94], [-5.38, -4.37, 11.5], [-5.38, -6.02, 11.5], [-6.72, -6.55, 12.28], [-6.72, -8.2, 12.28], [-1.34, -4.37, 13.83], [-1.34, -6.02, 13.83], [-5.38, -6.55, 14.6], [-5.38, -8.2, 14.6], [-5.38, -4.37, 16.16], [-5.38, -6.02, 16.16], [-6.72, -6.55, 16.93], [-6.72, -8.2, 16.93], [-1.35, -4.33, 18.48], [-1.34, -6.0, 18.48], [-2.68, -6.57, 19.16], [-2.68, -8.19, 19.22], [-5.37, -4.34, 20.84], [-5.37, -6.01, 20.8], [-6.72, -6.65, 21.2], [-6.72, -8.13, 21.51], [-5.38, -0.14, 7.12], [-5.38, -1.62, 6.89], [-1.35, -2.17, 7.53], [-1.35, -3.83, 7.59], [-1.34, -0.02, 9.22], [-1.35, -1.64, 9.19], [-5.38, -2.17, 9.94], [-5.38, -3.83, 9.94], [-5.38, -0.0, 11.5], [-5.38, -1.65, 11.5], [-1.34, -2.18, 12.28], [-1.34, -3.83, 12.28], [-1.34, -0.0, 13.83], [-1.34, -1.65, 13.83], [-5.38, -2.18, 14.6], [-5.38, -3.83, 14.6], [-5.38, -0.0, 16.16], [-5.38, -1.65, 16.16], [-1.34, -2.18, 16.93], [-1.34, -3.83, 16.93], [-4.04, -13.09, 18.5], [-1.35, -1.65, 18.53], [-2.73, -2.18, 19.27], [-2.7, -3.82, 19.26], [-8.04, -13.09, 20.86], [-5.36, -1.66, 20.88], [-1.35, -2.31, 21.12], [-1.34, -3.77, 21.52], [-2.69, -8.87, 7.12], [-2.69, -10.36, 6.89], [-4.03, -10.9, 7.53], [-4.04, -12.56, 7.59], [-4.03, -8.75, 9.22], [-4.03, -10.38, 9.19], [-2.69, -10.91, 9.94], [-2.69, -12.56, 9.94], [-2.69, -8.73, 11.5], [-2.69, -10.38, 11.5], [-4.03, -10.92, 12.28], [-4.03, -12.57, 12.28], [-4.03, -8.73, 13.83], [-4.03, -10.38, 13.83], [-2.69, -10.92, 14.6], [-2.69, -12.57, 14.6], [-2.69, -8.73, 16.16], [-2.69, -10.38, 16.16], [-4.03, -10.92, 16.93], [-4.03, -12.57, 16.93], [-4.03, -8.75, 18.47], [-4.04, -10.39, 18.52], [-5.42, -10.94, 19.25], [-5.39, -12.56, 19.26], [-2.68, -8.74, 20.82], [-2.68, -10.36, 20.83], [-4.03, -11.07, 21.09], [-4.02, -12.51, 21.49], [-5.38, -8.87, 7.12], [-5.38, -10.36, 6.89], [-6.72, -10.9, 7.53], [-6.72, -12.56, 7.59], [-6.72, -8.75, 9.22], [-6.72, -10.38, 9.19], [-5.38, -10.91, 9.94], [-5.38, -12.56, 9.94], [-5.38, -8.73, 11.5], [-5.38, -10.38, 11.5], [-6.72, -10.92, 12.28], [-6.72, -12.57, 12.28], [-6.72, -8.73, 13.83], [-6.72, -10.38, 13.83], [-5.38, -10.92, 14.6], [-5.38, -12.57, 14.6], [-5.38, -8.73, 16.16], [-5.38, -10.38, 16.16], [-6.72, -10.92, 16.93], [-6.72, -12.57, 16.93], [-6.72, -8.73, 18.47], [-6.72, -10.37, 18.48], [-2.65, -10.94, 19.23], [-2.68, -12.56, 19.25], [-5.37, -8.74, 20.85], [-5.39, -10.36, 20.89], [-6.78, -10.93, 21.81], [-6.73, -12.53, 21.57], [-7.03, -13.0, 39.19], [-4.34, -13.01, 39.13], [-4.33, -13.0, 36.68], [-7.03, -13.0, 36.69], [-7.03, -13.0, 34.14], [-4.34, -13.0, 34.14], [-4.34, -13.0, 31.6], [-7.03, -13.0, 31.6], [-7.03, -13.0, 29.06], [-4.34, -13.0, 29.06], [-4.35, -12.99, 26.54], [-7.02, -12.98, 26.58], [-7.07, -12.98, 23.95], [-4.3, -13.09, 24.26], [-1.65, -2.52, 39.19], [-4.34, -2.53, 39.13], [-4.33, -2.52, 36.68], [-1.66, -2.52, 36.69], [-1.65, -2.52, 34.14], [-4.34, -2.52, 34.14], [-4.34, -2.52, 31.6], [-1.65, -2.52, 31.6], [-1.65, -2.52, 29.06], [-4.34, -2.52, 29.06], [-4.34, -2.49, 26.53], [-1.64, -2.56, 26.49], [-1.67, -2.49, 23.93], [-4.23, -2.29, 23.53], [-1.65, -7.76, 39.19], [-4.34, -7.77, 39.13], [-4.33, -7.76, 36.68], [-1.66, -7.76, 36.69], [-1.65, -7.76, 34.14], [-4.34, -7.76, 34.14], [-4.34, -7.76, 31.6], [-1.65, -7.76, 31.6], [-1.65, -7.76, 29.06], [-4.34, -7.76, 29.06], [-4.35, -7.76, 26.54], [-1.66, -7.88, 26.57], [-1.67, -7.77, 24.0], [-4.37, -7.73, 24.23], [-4.34, -5.14, 39.19], [-1.65, -5.15, 39.13], [-1.65, -5.14, 36.68], [-4.35, -5.14, 36.69], [-4.34, -5.14, 34.14], [-1.65, -5.14, 34.14], [-1.65, -5.14, 31.6], [-4.34, -5.14, 31.6], [-4.34, -5.14, 29.06], [-1.65, -5.14, 29.06], [-1.66, -5.13, 26.5], [-4.34, -5.01, 26.5], [-4.36, -5.2, 23.91], [-1.65, -5.29, 24.14], [-4.34, -10.38, 39.19], [-7.03, -10.39, 39.13], [-7.02, -10.38, 36.68], [-4.35, -10.38, 36.69], [-4.34, -10.38, 34.14], [-7.03, -10.38, 34.14], [-7.03, -10.38, 31.6], [-4.34, -10.38, 31.6], [-4.34, -10.38, 29.06], [-7.03, -10.38, 29.06], [-7.03, -10.39, 26.55], [-4.34, -10.37, 26.45], [-4.37, -10.35, 23.88], [-6.89, -10.49, 23.43]], "relaxed_positions_A": [[-2.69, -4.51, 7.12], [-2.69, -5.99, 6.89], [-4.03, -6.54, 7.53], [-4.04, -8.19, 7.59], [-4.03, -4.38, 9.22], [-4.03, -6.01, 9.19], [-2.69, -6.54, 9.94], [-2.69, -8.2, 9.94], [-2.69, -4.37, 11.5], [-2.69, -6.02, 11.5], [-4.03, -6.55, 12.28], [-4.03, -8.2, 12.28], [-4.03, -4.37, 13.83], [-4.03, -6.02, 13.83], [-2.69, -6.55, 14.6], [-2.69, -8.2, 14.6], [-2.69, -4.37, 16.16], [-2.69, -6.02, 16.16], [-4.03, -6.55, 16.93], [-4.03, -8.2, 16.93], [-4.03, -4.34, 18.49], [-4.03, -6.01, 18.48], [-5.38, -6.57, 19.18], [-5.38, -8.19, 19.23], [-2.7, -4.34, 20.88], [-2.69, -6.02, 20.79], [-4.03, -6.73, 21.22], [-4.01, -8.19, 21.48], [-2.69, -0.14, 7.12], [-2.69, -1.62, 6.89], [-4.03, -2.17, 7.53], [-4.04, -3.83, 7.59], [-4.03, -0.02, 9.22], [-4.03, -1.64, 9.19], [-2.69, -2.17, 9.94], [-2.69, -3.83, 9.94], [-2.69, -0.0, 11.5], [-2.69, -1.65, 11.5], [-4.03, -2.18, 12.28], [-4.03, -3.83, 12.28], [-4.03, -0.0, 13.83], [-4.03, -1.65, 13.83], [-2.69, -2.18, 14.6], [-2.69, -3.83, 14.6], [-2.69, -0.0, 16.16], [-2.69, -1.65, 16.16], [-4.03, -2.18, 16.93], [-4.03, -3.83, 16.93], [-6.72, -13.09, 18.5], [-4.03, -1.65, 18.49], [-5.34, -2.18, 19.27], [-5.37, -3.83, 19.25], [-5.4, -13.1, 20.94], [-2.72, -1.66, 20.92], [-4.14, -2.4, 21.93], [-4.04, -3.95, 21.59], [-5.38, -4.51, 7.12], [-5.38, -5.99, 6.89], [-1.35, -6.54, 7.53], [-6.72, -8.19, 7.59], [-1.34, -4.38, 9.22], [-1.35, -6.01, 9.19], [-5.38, -6.54, 9.94], [-5.38, -8.2, 9.94], [-5.38, -4.37, 11.5], [-5.38, -6.02, 11.5], [-6.72, -6.55, 12.28], [-6.72, -8.2, 12.28], [-1.34, -4.37, 13.83], [-1.34, -6.02, 13.83], [-5.38, -6.55, 14.6], [-5.38, -8.2, 14.6], [-5.38, -4.37, 16.16], [-5.38, -6.02, 16.16], [-6.72, -6.55, 16.93], [-6.72, -8.2, 16.93], [-1.35, -4.33, 18.49], [-1.34, -6.0, 18.48], [-2.68, -6.56, 19.18], [-2.68, -8.19, 19.22], [-5.37, -4.34, 20.85], [-5.37, -6.02, 20.81], [-6.72, -6.64, 21.26], [-6.72, -8.13, 21.53], [-5.38, -0.14, 7.12], [-5.38, -1.62, 6.89], [-1.35, -2.17, 7.53], [-1.35, -3.83, 7.59], [-1.34, -0.02, 9.22], [-1.35, -1.64, 9.19], [-5.38, -2.17, 9.94], [-5.38, -3.83, 9.94], [-5.38, -0.0, 11.5], [-5.38, -1.65, 11.5], [-1.34, -2.18, 12.28], [-1.34, -3.83, 12.28], [-1.34, -0.0, 13.83], [-1.34, -1.65, 13.83], [-5.38, -2.18, 14.6], [-5.38, -3.83, 14.6], [-5.38, -0.0, 16.16], [-5.38, -1.65, 16.16], [-1.34, -2.18, 16.93], [-1.34, -3.83, 16.93], [-4.04, -13.09, 18.51], [-1.35, -1.66, 18.52], [-2.73, -2.17, 19.29], [-2.7, -3.82, 19.26], [-8.04, -13.09, 20.89], [-5.36, -1.66, 20.89], [-1.35, -2.31, 21.16], [-1.34, -3.78, 21.53], [-2.69, -8.87, 7.12], [-2.69, -10.36, 6.89], [-4.03, -10.9, 7.53], [-4.04, -12.56, 7.59], [-4.03, -8.75, 9.22], [-4.03, -10.38, 9.19], [-2.69, -10.91, 9.94], [-2.69, -12.56, 9.94], [-2.69, -8.73, 11.5], [-2.69, -10.38, 11.5], [-4.03, -10.92, 12.28], [-4.03, -12.57, 12.28], [-4.03, -8.73, 13.83], [-4.03, -10.38, 13.83], [-2.69, -10.92, 14.6], [-2.69, -12.57, 14.6], [-2.69, -8.73, 16.16], [-2.69, -10.38, 16.16], [-4.03, -10.92, 16.93], [-4.03, -12.57, 16.93], [-4.03, -8.74, 18.49], [-4.04, -10.39, 18.51], [-5.42, -10.94, 19.27], [-5.39, -12.57, 19.26], [-2.68, -8.74, 20.84], [-2.68, -10.37, 20.83], [-4.03, -11.07, 21.13], [-4.02, -12.5, 21.5], [-5.38, -8.87, 7.12], [-5.38, -10.36, 6.89], [-6.72, -10.9, 7.53], [-6.72, -12.56, 7.59], [-6.72, -8.75, 9.22], [-6.72, -10.38, 9.19], [-5.38, -10.91, 9.94], [-5.38, -12.56, 9.94], [-5.38, -8.73, 11.5], [-5.38, -10.38, 11.5], [-6.72, -10.92, 12.28], [-6.72, -12.57, 12.28], [-6.72, -8.73, 13.83], [-6.72, -10.38, 13.83], [-5.38, -10.92, 14.6], [-5.38, -12.57, 14.6], [-5.38, -8.73, 16.16], [-5.38, -10.38, 16.16], [-6.72, -10.92, 16.93], [-6.72, -12.57, 16.93], [-6.72, -8.73, 18.48], [-6.72, -10.38, 18.48], [-2.65, -10.93, 19.25], [-2.68, -12.57, 19.25], [-5.38, -8.74, 20.87], [-5.39, -10.36, 20.89], [-6.79, -10.94, 21.84], [-6.73, -12.53, 21.6], [-7.03, -13.02, 39.22], [-4.35, -13.03, 39.17], [-4.34, -13.02, 36.72], [-7.04, -13.02, 36.72], [-7.03, -13.02, 34.17], [-4.34, -13.02, 34.17], [-4.34, -13.02, 31.63], [-7.03, -13.02, 31.63], [-7.03, -13.02, 29.09], [-4.34, -13.02, 29.09], [-4.35, -13.01, 26.58], [-7.03, -13.0, 26.6], [-7.07, -12.99, 23.99], [-4.31, -13.11, 24.29], [-1.66, -2.54, 39.22], [-4.35, -2.55, 39.17], [-4.34, -2.54, 36.72], [-1.66, -2.54, 36.72], [-1.66, -2.54, 34.17], [-4.34, -2.54, 34.17], [-4.34, -2.54, 31.63], [-1.66, -2.54, 31.63], [-1.66, -2.54, 29.09], [-4.34, -2.54, 29.09], [-4.34, -2.52, 26.56], [-1.65, -2.58, 26.5], [-1.67, -2.49, 23.98], [-4.24, -2.28, 23.55], [-1.66, -7.78, 39.22], [-4.35, -7.79, 39.17], [-4.34, -7.78, 36.72], [-1.66, -7.78, 36.72], [-1.66, -7.78, 34.17], [-4.34, -7.78, 34.17], [-4.34, -7.78, 31.63], [-1.66, -7.78, 31.63], [-1.66, -7.78, 29.09], [-4.34, -7.78, 29.09], [-4.35, -7.78, 26.59], [-1.66, -7.9, 26.59], [-1.67, -7.8, 24.04], [-4.38, -7.74, 24.26], [-4.35, -5.16, 39.22], [-1.66, -5.17, 39.17], [-1.65, -5.16, 36.72], [-4.35, -5.16, 36.72], [-4.34, -5.16, 34.17], [-1.66, -5.16, 34.17], [-1.66, -5.16, 31.63], [-4.34, -5.16, 31.63], [-4.34, -5.16, 29.09], [-1.66, -5.16, 29.09], [-1.66, -5.16, 26.53], [-4.34, -5.04, 26.52], [-4.37, -5.23, 23.96], [-1.65, -5.34, 24.15], [-4.35, -10.4, 39.22], [-7.03, -10.41, 39.17], [-7.03, -10.4, 36.72], [-4.35, -10.4, 36.72], [-4.34, -10.4, 34.17], [-7.03, -10.4, 34.17], [-7.03, -10.4, 31.63], [-4.34, -10.4, 31.63], [-4.34, -10.4, 29.09], [-7.03, -10.4, 29.09], [-7.03, -10.42, 26.6], [-4.34, -10.39, 26.47], [-4.36, -10.37, 23.92], [-6.89, -10.5, 23.44]], "largest_force_eV_per_A": 0.017}, "run_times": ["structure search with the learned potential PET-MAD and D3 (238 atoms): 572 s on 16 vCPUs (AMD EPYC).", "r²SCAN+rVV10 potentials and edges of a bulk crystal in our DFT code, 2 runs (2 to 4 atoms): 3 to 6 s each on 16 vCPUs (AMD EPYC, Intel Xeon).", "HSE06 band edges of a bulk crystal in our DFT code, 2 runs (2 to 4 atoms): 4 to 6 s each on 16 vCPUs (AMD EPYC, Intel Xeon).", "r²SCAN+rVV10 relaxation of a slab in our DFT code, 3 runs (70 to 238 atoms): 99 to 925 s each on 16 vCPUs (AMD EPYC, Intel Xeon).", "r²SCAN+rVV10 single point of a slab in our DFT code, 3 runs (70 to 238 atoms): 32 to 147 s each on 16 vCPUs (AMD EPYC, Intel Xeon)."]}